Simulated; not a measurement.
{"material": "F-43m CdS(100) on Pnma Ba₅P₄(010)", "family": "junctions of semiconductors and insulators", "design": {"substrate": "Ba5P4", "film": "CdS F-43m", "fit": 1}, "method": "Our DFT code. r²SCAN+rVV10 with PAW at 480 eV and a dipole correction, on two stoichiometric slabs that meet at one interface, in vacuum. A metal's slab is about 12 Å thick, and another's about 18 to 22 Å, or less in the densest crystals. The learned potential PET-MAD, with D3, thins the strained film, relaxes each slab's far face, and searches the placings of a few stored endings. It moves a magnetic metal, and some other magnets, only as a whole, and those thin as a usual metal does. For up to three pairs of endings, DFT then relaxes up to 6 Å on each side of the interface, with the rest of the film rigid, and the same atoms of each slab alone. The values are those of the pair with the highest work of separation less the cost of its two cuts, which is the potential's less what the bare slabs gain in DFT. Band edges are the unstrained bulk crystals' in HSE06, plus spin–orbit shifts from r²SCAN in VASP where an element is as heavy as Cu (in a magnet, only with Se, Br, Te or I). They are lined up by the atoms' potentials in each slab's middle, and followed to the interface along any field there. Where a metal's carriers enter r²SCAN's own bands, they are read just behind the relaxed atoms. The crystals were relaxed once beforehand in VASP's r²SCAN+rVV10, and PET-MAD ranked their faces.", "check_against_measurements": {"summary": "The valence offsets were compared with published measurements on 103 pairs, whatever face was measured, and the conduction offsets on 40, many of them derived from measured gaps. They were 0.91 and 0.93 eV off (root mean square). Half of the valence offsets were within 0.38 eV, but 19 missed by over 1 eV, and the worst by 3.9 eV. Sorted afterwards, those with a face that is said to be made neutral by a partly filled plane, or with a warning of a field, did no better than predicting no change, and those with a gap of over 6 eV were about 1.2 eV off. The work and the dipole are unchecked. About a fifth of the library was added after this comparison: most of its magnets, ordered alloys and semimetals, every crystal of over 24 atoms, and those with Pr, Nd or a noble gas.", "properties": {"valence offset": {"bar": "missed, with a mean error in a change of 0.92 eV, against a bar of 0.35 and 1.76 for predicting no change", "least_change_taken_as_resolved": "0.95 eV"}, "conduction offset": {"bar": "missed, with a mean error in a change of 0.70 eV, against a bar of 0.35 and 1.42 for predicting no change", "least_change_taken_as_resolved": "0.95 eV"}}}, "known_limit": "Our DFT code often warns that a k-mesh, which is shifted off Γ, lacks the crystal's symmetry. For 107 bulk crystals with that warning, the HSE06 gaps were within 0.1 eV of VASP's. Its effect on the slabs is untested.", "no_result": "The band edges of bulk Ba₅P₄ couldn't be calculated, so no DFT was run on the interface. The electrons did not reach self-consistency.", "run_times": ["structure search with the learned potential PET-MAD and D3 (118 atoms): 183 s on 16 vCPUs (AMD EPYC).", "r²SCAN+rVV10 potentials and edges of a bulk crystal in our DFT code, 2 runs (2 to 36 atoms): 13 to 35 s each on 16 vCPUs (Intel Xeon).", "HSE06 band edges of a bulk crystal in our DFT code (36 atoms): 22 s on 60 vCPUs (AMD EPYC).", "HSE06 band edges of a bulk crystal in our DFT code (2 atoms): 7 s on 16 vCPUs (Intel Xeon)."]}